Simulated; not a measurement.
{"formula": "CmAlH6", "space_group": "R-3m", "property": "altermagnetism and spin splitting", "method": {"name": "r²SCAN", "program": "dft", "known_error": "Its classing of a given order agreed with a second analysis for all 137 antiferromagnets in our tests, so it is as sure as the calculated order and structure."}, "notes": ["In the calculated order, spins are opposed in all of the Cm–Cm pairs at 4.19 Å and in none at 5.47 Å. The real crystal's pattern can be another.", "The values leave out spin–orbit coupling.", "The remaining notes are on the crystal's structure and ground state.", "Nearly all the compounds of Cm from which the hull is built are copies of like elements' compounds, so a missing competing phase is likelier than usual.", "The gap in r²SCAN is typically 20 to 30% too narrow, by our tests.", "With spin–orbit coupling a gap in r²SCAN is usually too narrow, so it needn't be nearer the real one than the gap without.", "r²SCAN can choose the wrong magnetic order, or give one to a crystal that really has none."], "values": {"is_altermagnet": false, "largest_spin_moment_within_a_sphere_μB": 6.36}, "structure": {"cell": {"a": 6.339, "c": 6.102}, "sites": [["Cm", "3a", 0, 0, 0], ["Al", "3b", 0, 0, 0.5], ["H", "18h", 0.1205, 0.8795, 0.6791]], "relaxed_in": "r²SCAN", "starting_structure": "a guess, made by putting other elements into another crystal's structure, with its cell estimated from like compounds, by learned potentials and a fit to DFT's volumes"}, "ground_state": {"method": "r²SCAN", "program": "dft", "energy_above_hull_meV_per_atom": 4, "magnetic_order": "antiferromagnetic"}, "notes_on_the_results": {"notes": ["It isn't an altermagnet, since a translation takes one spin's atoms to the other's, which makes the two spins' bands the same at every k-point. None of the orders that were searched is one."]}}